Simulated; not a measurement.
{"formula": "SrP7", "space_group": "P2_1/c", "property": "infrared spectrum", "method": {"name": "r²SCAN, from the harmonic vibrations at Γ and the Born charges", "program": "dft", "known_error": "In our tests of r²SCAN on 200 measured infrared and Raman lines of 41 crystals, half of the frequencies were within 1.6% and nine in ten within 7%, soft ones worst, but no intensity was compared with a measurement."}, "notes": ["By symmetry, the optical modes are 24Ag + 24Bg, seen in Raman spectra alone; and 23Au + 22Bu, seen in infrared spectra alone.", "Only a few kinds of bond are examined in naming a mode's motion, so it may also stretch others.", "The lines are at their harmonic, transverse frequencies. Stability away from Γ wasn't calculated. Intensities are areas, averaged over directions and for a mole of the formula as it's written. A relative one has the largest as 100, and is null where symmetry forbids the line. Brackets give the direction of the field that is absorbed. Only the main shares of the kinetic energy are given.", "The remaining notes are on the crystal's structure and ground state.", "The gap in r²SCAN is typically 20 to 30% too narrow, by our tests."], "values": {"infrared_active_lines": 45, "strongest_line_cm-1": 135, "its_intensity_km_per_mol": 75.6, "total_intensity_km_per_mol": 649, "highest_polar_longitudinal_frequency_cm-1": 478, "lines": [{"frequency_cm-1": 68, "symmetry": "Bg", "relative_intensity": null, "raman_active": true, "kinetic_energy": "P 71%, Sr 29%"}, {"frequency_cm-1": 72, "symmetry": "Ag", "relative_intensity": null, "raman_active": true, "kinetic_energy": "Sr 59%, P 41%"}, {"frequency_cm-1": 76, "symmetry": "Bu (⊥ b)", "relative_intensity": 2, "raman_active": false, "kinetic_energy": "P 73%, Sr 27%"}, {"frequency_cm-1": 79, "symmetry": "Ag", "relative_intensity": null, "raman_active": true, "kinetic_energy": "Sr 60%, P 40%"}, {"frequency_cm-1": 81, "symmetry": "Bg", "relative_intensity": null, "raman_active": true, "kinetic_energy": "Sr 79%, P 21%"}, {"frequency_cm-1": 81, "symmetry": "Au (∥ b)", "relative_intensity": 0, "raman_active": false, "kinetic_energy": "P 60%, Sr 40%"}, {"frequency_cm-1": 82, "symmetry": "Bu (⊥ b)", "relative_intensity": 1, "raman_active": false, "kinetic_energy": "Sr 56%, P 44%"}, {"frequency_cm-1": 88, "symmetry": "Au (∥ b)", "relative_intensity": 1, "raman_active": false, "kinetic_energy": "P 65%, Sr 35%"}, {"frequency_cm-1": 89, "symmetry": "Ag", "relative_intensity": null, "raman_active": true, "kinetic_energy": "P 56%, Sr 44%"}, {"frequency_cm-1": 90, "symmetry": "Bg", "relative_intensity": null, "raman_active": true, "kinetic_energy": "P 76%, Sr 24%"}, {"frequency_cm-1": 91, "symmetry": "Bu (⊥ b)", "relative_intensity": 12, "raman_active": false, "kinetic_energy": "P 85%"}, {"frequency_cm-1": 93, "symmetry": "Ag", "relative_intensity": null, "raman_active": true, "kinetic_energy": "P 69%, Sr 31%"}, {"frequency_cm-1": 97, "symmetry": "Au (∥ b)", "relative_intensity": 18, "raman_active": false, "kinetic_energy": "Sr 54%, P 46%"}, {"frequency_cm-1": 107, "symmetry": "Bg", "relative_intensity": null, "raman_active": true, "kinetic_energy": "Sr 50%, P 50%"}, {"frequency_cm-1": 111, "symmetry": "Bg", "relative_intensity": null, "raman_active": true, "kinetic_energy": "P 65%, Sr 35%"}, {"frequency_cm-1": 114, "symmetry": "Bu (⊥ b)", "relative_intensity": 59, "raman_active": false, "kinetic_energy": "Sr 53%, P 47%"}, {"frequency_cm-1": 117, "symmetry": "Bg", "relative_intensity": null, "raman_active": true, "kinetic_energy": "Sr 51%, P 49%"}, {"frequency_cm-1": 119, "symmetry": "Ag", "relative_intensity": null, "raman_active": true, "kinetic_energy": "P 81%, Sr 19%"}, {"frequency_cm-1": 120, "symmetry": "Au (∥ b)", "relative_intensity": 3, "raman_active": false, "kinetic_energy": "P 95%"}, {"frequency_cm-1": 122, "symmetry": "Au (∥ b)", "relative_intensity": 1, "raman_active": false, "kinetic_energy": "P 58%, Sr 42%"}, {"frequency_cm-1": 126, "symmetry": "Ag", "relative_intensity": null, "raman_active": true, "kinetic_energy": "P 62%, Sr 38%"}, {"frequency_cm-1": 129, "symmetry": "Au (∥ b)", "relative_intensity": 0, "raman_active": false, "kinetic_energy": "Sr 60%, P 40%"}, {"frequency_cm-1": 135, "symmetry": "Bu (⊥ b)", "relative_intensity": 100, "raman_active": false, "kinetic_energy": "Sr 53%, P 47%"}, {"frequency_cm-1": 143, "symmetry": "Au (∥ b)", "relative_intensity": 28, "raman_active": false, "kinetic_energy": "P 85%, Sr 15%"}, {"frequency_cm-1": 151, "symmetry": "Bu (⊥ b)", "relative_intensity": 16, "raman_active": false, "kinetic_energy": "P 90%"}, {"frequency_cm-1": 158, "symmetry": "Ag", "relative_intensity": null, "raman_active": true, "kinetic_energy": "P 91%"}, {"frequency_cm-1": 164, "symmetry": "Bg", "relative_intensity": null, "raman_active": true, "kinetic_energy": "P 93%"}, {"frequency_cm-1": 165, "symmetry": "Bg", "relative_intensity": null, "raman_active": true, "kinetic_energy": "P 94%"}, {"frequency_cm-1": 169, "symmetry": "Ag", "relative_intensity": null, "raman_active": true, "kinetic_energy": "P 76%, Sr 24%"}, {"frequency_cm-1": 170, "symmetry": "Au (∥ b)", "relative_intensity": 7, "raman_active": false, "kinetic_energy": "P 94%"}, {"frequency_cm-1": 173, "symmetry": "Au (∥ b)", "relative_intensity": 0, "raman_active": false, "kinetic_energy": "P 99%"}, {"frequency_cm-1": 181, "symmetry": "Bu (⊥ b)", "relative_intensity": 42, "raman_active": false, "kinetic_energy": "P 91%"}, {"frequency_cm-1": 191, "symmetry": "Ag", "relative_intensity": null, "raman_active": true, "kinetic_energy": "P 93%"}, {"frequency_cm-1": 192, "symmetry": "Au (∥ b)", "relative_intensity": 0, "raman_active": false, "kinetic_energy": "P 95%"}, {"frequency_cm-1": 196, "symmetry": "Bg", "relative_intensity": null, "raman_active": true, "kinetic_energy": "P 96%"}, {"frequency_cm-1": 197, "symmetry": "Bu (⊥ b)", "relative_intensity": 57, "raman_active": false, "kinetic_energy": "P 92%"}, {"frequency_cm-1": 197, "symmetry": "Ag", "relative_intensity": null, "raman_active": true, "kinetic_energy": "P 96%"}, {"frequency_cm-1": 201, "symmetry": "Bu (⊥ b)", "relative_intensity": 0, "raman_active": false, "kinetic_energy": "P 99%"}, {"frequency_cm-1": 208, "symmetry": "Au (∥ b)", "relative_intensity": 40, "raman_active": false, "kinetic_energy": "P 98%"}, {"frequency_cm-1": 210, "symmetry": "Bg", "relative_intensity": null, "raman_active": true, "kinetic_energy": "P 94%"}, {"frequency_cm-1": 216, "symmetry": "Bu (⊥ b)", "relative_intensity": 0, "raman_active": false, "kinetic_energy": "P 93%"}, {"frequency_cm-1": 224, "symmetry": "Ag", "relative_intensity": null, "raman_active": true, "kinetic_energy": "P 97%"}, {"frequency_cm-1": 224, "symmetry": "Bu (⊥ b)", "relative_intensity": 17, "raman_active": false, "kinetic_energy": "P 98%"}, {"frequency_cm-1": 229, "symmetry": "Bg", "relative_intensity": null, "raman_active": true, "kinetic_energy": "P 95%"}, {"frequency_cm-1": 233, "symmetry": "Bg", "relative_intensity": null, "raman_active": true, "kinetic_energy": "P 97%"}, {"frequency_cm-1": 242, "symmetry": "Au (∥ b)", "relative_intensity": 7, "raman_active": false, "kinetic_energy": "P 99%"}, {"frequency_cm-1": 249, "symmetry": "Bu (⊥ b)", "relative_intensity": 55, "raman_active": false, "kinetic_energy": "P 99%"}, {"frequency_cm-1": 255, "symmetry": "Ag", "relative_intensity": null, "raman_active": true, "kinetic_energy": "P 99%"}, {"frequency_cm-1": 261, "symmetry": "Au (∥ b)", "relative_intensity": 69, "raman_active": false, "kinetic_energy": "P 96%"}, {"frequency_cm-1": 261, "symmetry": "Ag", "relative_intensity": null, "raman_active": true, "kinetic_energy": "P 99%"}, {"frequency_cm-1": 264, "symmetry": "Bg", "relative_intensity": null, "raman_active": true, "kinetic_energy": "P 98%"}, {"frequency_cm-1": 278, "symmetry": "Au (∥ b)", "relative_intensity": 46, "raman_active": false, "kinetic_energy": "P 99%"}, {"frequency_cm-1": 284, "symmetry": "Ag", "relative_intensity": null, "raman_active": true, "kinetic_energy": "P 99%"}, {"frequency_cm-1": 286, "symmetry": "Bu (⊥ b)", "relative_intensity": 41, "raman_active": false, "kinetic_energy": "P 99%"}, {"frequency_cm-1": 288, "symmetry": "Bg", "relative_intensity": null, "raman_active": true, "kinetic_energy": "P 99%"}, {"frequency_cm-1": 352, "symmetry": "Ag", "relative_intensity": null, "raman_active": true, "kinetic_energy": "P 100%", "motion": "stretches P–P"}, {"frequency_cm-1": 353, "symmetry": "Au (∥ b)", "relative_intensity": 0, "raman_active": false, "kinetic_energy": "P 100%", "motion": "stretches P–P"}, {"frequency_cm-1": 360, "symmetry": "Bg", "relative_intensity": null, "raman_active": true, "kinetic_energy": "P 100%", "motion": "stretches P–P"}, {"frequency_cm-1": 361, "symmetry": "Ag", "relative_intensity": null, "raman_active": true, "kinetic_energy": "P 100%", "motion": "stretches P–P"}, {"frequency_cm-1": 369, "symmetry": "Bu (⊥ b)", "relative_intensity": 16, "raman_active": false, "kinetic_energy": "P 100%", "motion": "stretches P–P"}, {"frequency_cm-1": 376, "symmetry": "Bg", "relative_intensity": null, "raman_active": true, "kinetic_energy": "P 100%", "motion": "stretches P–P"}, {"frequency_cm-1": 378, "symmetry": "Au (∥ b)", "relative_intensity": 0, "raman_active": false, "kinetic_energy": "P 100%", "motion": "stretches P–P"}, {"frequency_cm-1": 380, "symmetry": "Bu (⊥ b)", "relative_intensity": 23, "raman_active": false, "kinetic_energy": "P 100%", "motion": "stretches P–P"}, {"frequency_cm-1": 402, "symmetry": "Bg", "relative_intensity": null, "raman_active": true, "kinetic_energy": "P 100%", "motion": "stretches P–P"}, {"frequency_cm-1": 407, "symmetry": "Ag", "relative_intensity": null, "raman_active": true, "kinetic_energy": "P 100%", "motion": "stretches P–P"}, {"frequency_cm-1": 414, "symmetry": "Au (∥ b)", "relative_intensity": 11, "raman_active": false, "kinetic_energy": "P 100%", "motion": "stretches P–P"}, {"frequency_cm-1": 414, "symmetry": "Bu (⊥ b)", "relative_intensity": 8, "raman_active": false, "kinetic_energy": "P 100%", "motion": "stretches P–P"}, {"frequency_cm-1": 423, "symmetry": "Ag", "relative_intensity": null, "raman_active": true, "kinetic_energy": "P 100%", "motion": "stretches P–P"}, {"frequency_cm-1": 426, "symmetry": "Bg", "relative_intensity": null, "raman_active": true, "kinetic_energy": "P 100%", "motion": "stretches P–P"}, {"frequency_cm-1": 429, "symmetry": "Au (∥ b)", "relative_intensity": 8, "raman_active": false, "kinetic_energy": "P 100%", "motion": "stretches P–P"}, {"frequency_cm-1": 430, "symmetry": "Bu (⊥ b)", "relative_intensity": 16, "raman_active": false, "kinetic_energy": "P 100%", "motion": "stretches P–P"}, {"frequency_cm-1": 432, "symmetry": "Ag", "relative_intensity": null, "raman_active": true, "kinetic_energy": "P 100%", "motion": "stretches P–P"}, {"frequency_cm-1": 435, "symmetry": "Au (∥ b)", "relative_intensity": 29, "raman_active": false, "kinetic_energy": "P 100%", "motion": "stretches P–P"}, {"frequency_cm-1": 436, "symmetry": "Ag", "relative_intensity": null, "raman_active": true, "kinetic_energy": "P 100%", "motion": "stretches P–P"}, {"frequency_cm-1": 436, "symmetry": "Bg", "relative_intensity": null, "raman_active": true, "kinetic_energy": "P 100%", "motion": "stretches P–P"}, {"frequency_cm-1": 437, "symmetry": "Bu (⊥ b)", "relative_intensity": 14, "raman_active": false, "kinetic_energy": "P 100%", "motion": "stretches P–P"}, {"frequency_cm-1": 438, "symmetry": "Bg", "relative_intensity": null, "raman_active": true, "kinetic_energy": "P 100%", "motion": "stretches P–P"}, {"frequency_cm-1": 445, "symmetry": "Au (∥ b)", "relative_intensity": 28, "raman_active": false, "kinetic_energy": "P 100%", "motion": "stretches P–P"}, {"frequency_cm-1": 445, "symmetry": "Bu (⊥ b)", "relative_intensity": 14, "raman_active": false, "kinetic_energy": "P 100%", "motion": "stretches P–P"}, {"frequency_cm-1": 446, "symmetry": "Bg", "relative_intensity": null, "raman_active": true, "kinetic_energy": "P 100%", "motion": "stretches P–P"}, {"frequency_cm-1": 448, "symmetry": "Bu (⊥ b)", "relative_intensity": 13, "raman_active": false, "kinetic_energy": "P 100%", "motion": "stretches P–P"}, {"frequency_cm-1": 449, "symmetry": "Ag", "relative_intensity": null, "raman_active": true, "kinetic_energy": "P 100%", "motion": "stretches P–P"}, {"frequency_cm-1": 453, "symmetry": "Au (∥ b)", "relative_intensity": 14, "raman_active": false, "kinetic_energy": "P 100%", "motion": "stretches P–P"}, {"frequency_cm-1": 453, "symmetry": "Bg", "relative_intensity": null, "raman_active": true, "kinetic_energy": "P 100%", "motion": "stretches P–P"}, {"frequency_cm-1": 456, "symmetry": "Au (∥ b)", "relative_intensity": 18, "raman_active": false, "kinetic_energy": "P 100%", "motion": "stretches P–P"}, {"frequency_cm-1": 458, "symmetry": "Ag", "relative_intensity": null, "raman_active": true, "kinetic_energy": "P 100%", "motion": "stretches P–P"}, {"frequency_cm-1": 458, "symmetry": "Bu (⊥ b)", "relative_intensity": 2, "raman_active": false, "kinetic_energy": "P 100%", "motion": "stretches P–P"}, {"frequency_cm-1": 459, "symmetry": "Ag", "relative_intensity": null, "raman_active": true, "kinetic_energy": "P 100%", "motion": "stretches P–P"}, {"frequency_cm-1": 462, "symmetry": "Bg", "relative_intensity": null, "raman_active": true, "kinetic_energy": "P 100%", "motion": "stretches P–P"}, {"frequency_cm-1": 475, "symmetry": "Bu (⊥ b)", "relative_intensity": 18, "raman_active": false, "kinetic_energy": "P 100%", "motion": "stretches P–P"}, {"frequency_cm-1": 476, "symmetry": "Bg", "relative_intensity": null, "raman_active": true, "kinetic_energy": "P 100%", "motion": "stretches P–P"}, {"frequency_cm-1": 478, "symmetry": "Ag", "relative_intensity": null, "raman_active": true, "kinetic_energy": "P 100%", "motion": "stretches P–P"}, {"frequency_cm-1": 478, "symmetry": "Au (∥ b)", "relative_intensity": 0, "raman_active": false, "kinetic_energy": "P 100%", "motion": "stretches P–P"}]}, "structure": {"cell": {"a": 10.847, "b": 5.758, "c": 13.675, "beta": 124.22}, "sites": [["Sr", "4e", 0.2475, 0.1066, 0.2868], ["P", "4e", 0.0003, 0.537, 0.9199], ["P", "4e", 0.0432, 0.2033, 0.8699], ["P", "4e", 0.2125, 0.0526, 0.0433], ["P", "4e", 0.2157, 0.7053, 0.975], ["P", "4e", 0.3708, 0.5936, 0.277], ["P", "4e", 0.4119, 0.5638, 0.1378], ["P", "4e", 0.4167, 0.2163, 0.0708]], "relaxed_in": "r²SCAN", "starting_structure": "a guess, made by putting other elements into another crystal's structure, and relaxing or resizing it with learned potentials"}, "ground_state": {"method": "r²SCAN", "program": "dft", "energy_above_hull_meV_per_atom": 0, "magnetic_order": "none"}, "notes_on_the_results": {"notes": ["The Born charges, as means over directions and each element's atoms, are 2.50 for Sr and −0.36 for P. A line's dipole needn't follow from the mean Born charges, since their principal values run from −1.73 to 0.78 for P."]}, "run_times": {"this_property": ["r²SCAN DFPT Γ-point phonons, permittivity and Born charges with their ground state (32 atoms, 24 k-points, further k-points of its own for the field's response): 4.0 min on 16 vCPUs (Intel Xeon)."]}}